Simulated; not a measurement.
{"formula": "RbTlBr4", "space_group": "Pnna", "property": "orbital make-up of the electronic states", "method": {"name": "r²SCAN+rVV10, with Löwdin's projections of the states", "program": "our DFT code", "known_error": "In our tests on 61 crystals, our DFT code and VASP agreed within 0.05 eV on a centre and 1 point on a share nine times in ten, but another choice of orbitals often changes a share by 10 to 60% of itself, and typically moves a centre by 0.1 eV, or by 0.3 for an early metal's d and 0.7 for a metal's p."}, "notes": ["Our DFT code projects the states on free atoms' orbitals, made orthogonal by Löwdin's method, and our own script averages over energy, so counts and shares are approximate.", "A shell's centre is the mean energy of the middle 80% of its filled states, over all its element's atoms, and its marks are the means around their 10% and 90% points. Its count includes its share of the bonds, so a formally empty shell has one too.", "Energies are from the valence-band top, and states are counted down to −17 eV. A shell may have gaps between its marks, so its centre is a mean and needn't be a level. Weight in a distant band can pull a mark far out, and the centre too.", "The shares of the highest filled and the lowest empty state are means over any states that are degenerate with them. Those within 0.3 eV can differ, since a flatter band nearby can outweigh that state.", "The rest of the states lies in shells that aren't named, such as most elements' outer s, or in no orbital, as between the atoms. Most metals' empty p shells aren't projected on, so their neighbours' counts and shares take in part of that weight.", "These states are calculated without spin–orbit coupling, which would split Br 4p, Rb 4p and Tl 6p.", "The remaining notes are on the crystal's structure and ground state.", "The gap of a halide in r²SCAN+rVV10 is typically 25 to 35% too narrow, by our tests.", "With spin–orbit coupling a gap in r²SCAN+rVV10 is usually too narrow, so it needn't be nearer the real one than the gap without."], "structure": {"cell": {"a": 8.181, "b": 10.273, "c": 10.554}, "sites": [["Rb", "4d", 0.1786, 0.25, 0.25], ["Tl", "4c", 0.25, 0, 0.6802], ["Br", "8e", -0.0034, 0.5512, 0.3274], ["Br", "8e", 0.1425, 0.6912, 0.957]], "relaxed_in": "r²SCAN+rVV10", "starting_structure": "a guess, made by putting other elements into another crystal's structure, and relaxing or resizing it with learned potentials"}, "values": {"filled_shells": {"Rb 4p": {"electrons_per_atom": 6.0, "centre_eV": -8.84, "lower_mark_eV": -8.9, "upper_mark_eV": -8.8}, "Tl 6s": {"electrons_per_atom": 1.1, "centre_eV": -5.58, "lower_mark_eV": -11.6, "upper_mark_eV": -5.1}, "Tl 6p": {"electrons_per_atom": 1.4, "centre_eV": null, "lower_mark_eV": null, "upper_mark_eV": -1.4}, "Br 4p": {"electrons_per_atom": 5.4, "centre_eV": -0.98, "lower_mark_eV": -2.7, "upper_mark_eV": -0.2}}, "shares_within_0.3_eV_of_the_valence_band_top_percent": {"Br 4p": 98, "the rest": 1}, "shares_within_0.3_eV_of_the_conduction_band_bottom_percent": {"Br 4p": 50, "Tl 6s": 38, "the rest": 11}, "shares_of_the_highest_filled_state_percent": {"Br 4p": 98, "the rest": 2}, "shares_of_the_lowest_empty_state_percent": {"Br 4p": 46, "Tl 6s": 36, "the rest": 18}}, "ground_state": {"method": "r²SCAN+rVV10", "program": "our DFT code", "energy_above_hull_meV_per_atom": 1, "magnetic_order": "none"}, "notes_on_the_results": {"notes": ["Part of Tl 6p lies far down, among the s bands, which pull its lower mark down to −13.7 eV, and can pull its centre too, which comes out at −5.07 eV, so neither is given as a value.", "The highest energy at which Rb 4p holds most of the states is −8.76 eV, and the next band begins 3.45 eV above that."]}, "run_times": {"this_property": ["Our DFT code, r²SCAN+rVV10 single point with density of states (24 atoms, 3×3×3 k-mesh, 252-point k-mesh for the density of states): 69 s on 16 vCPUs (Intel Xeon)."]}}